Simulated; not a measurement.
{"series": "Adsorption of Ru(EtCp)2 on hydroxylated amorphous oxides", "what_changes": "the oxide", "about": "These values are gathered from the members' own records, and the series may have further members that aren't given here. A pair of members is compared in the methods that have both. The methods disagree on it if two put it in opposite orders, each by more than any stated margin, and it's otherwise too close to tell if one is within that margin. Signs are counted likewise. A percentage is null where the mean size is within the margin. Agreement between methods doesn't show that they're right.", "quantities": [{"quantity": "adsorption energy, in eV", "methods_and_checks": ["Plane-wave PAW DFT, with one adsorbate in a periodic slab's cell. A learned potential proposed the poses, r²SCAN+rVV10 relaxed the best, and the other functionals took its lowest structure, which they relaxed again on metals and left as it was elsewhere, so another form may be lower in them. Each value is for the lowest structure found in which the adsorbate stays whole, counted from the clean slab and the free adsorbate, and is negative for binding. A member that reacted in every start, or in effect in its lowest structure, is missing. Reactions weren't searched for and no barrier was calculated, so a member with no remark on a lower product may be only metastable too. Members can also differ in their cell, as each one's coverage shows, and unlike surfaces in their slab's thickness and in how fully they're ended."], "members": [{"member": "amorphous Al₂O₃ with 7.2 OH per nm²", "note": "0.5 per nm²; no bond to the surface; counted from a metastable form of the clean slab; its class is unchecked against measurements", "r²SCAN+rVV10": -1.1, "rev-vdW-DF2": -0.93, "RPBE-D3": -1.07, "HSE06-D3": -1.18, "ωB97M-V": -1.18}, {"member": "amorphous InGaZnO₄ with 6.9 OH per nm²", "note": "0.9 per nm²; no bond to the surface; counted from a metastable form of the clean slab; its class is unchecked against measurements", "r²SCAN+rVV10": -1.28, "rev-vdW-DF2": -1.08, "RPBE-D3": -1.2, "HSE06-D3": -1.38, "ωB97M-V": -1.31}, {"member": "amorphous HfO₂ with 6.7 OH per nm²", "note": "0.8 per nm²; no bond to the surface, reaching below the outermost atoms; its class is unchecked against measurements", "r²SCAN+rVV10": -1.4, "rev-vdW-DF2": -1.16, "RPBE-D3": -1.44, "HSE06-D3": -1.64, "ωB97M-V": -1.52}], "agreement": {"margin": 0.05, "all methods": {"on_each_member's_sign": {"agree": 3, "disagree": 0}, "on_each_pair's_order": {"agree": 3, "disagree": 0}}, "rev-vdW-DF2 against r²SCAN+rVV10": {"on_each_member's_sign": {"agree": 3, "disagree": 0}, "on_each_pair's_order": {"agree": 3, "disagree": 0}, "mean_difference": 0.203, "mean_absolute_difference_as_percent_of_the_mean_size": 16.1, "mean_absolute_difference_in_changes_between_members_as_percent_of_their_mean_size": 23.3}, "RPBE-D3 against r²SCAN+rVV10": {"on_each_member's_sign": {"agree": 3, "disagree": 0}, "on_each_pair's_order": {"agree": 3, "disagree": 0}, "mean_difference": 0.0233, "mean_absolute_difference_as_percent_of_the_mean_size": 4.0, "mean_absolute_difference_in_changes_between_members_as_percent_of_their_mean_size": 40.0}, "HSE06-D3 against r²SCAN+rVV10": {"on_each_member's_sign": {"agree": 3, "disagree": 0}, "on_each_pair's_order": {"agree": 3, "disagree": 0}, "mean_difference": -0.14, "mean_absolute_difference_as_percent_of_the_mean_size": 11.1, "mean_absolute_difference_in_changes_between_members_as_percent_of_their_mean_size": 53.3}, "ωB97M-V against r²SCAN+rVV10": {"on_each_member's_sign": {"agree": 3, "disagree": 0}, "on_each_pair's_order": {"agree": 3, "disagree": 0}, "mean_difference": -0.0767, "mean_absolute_difference_as_percent_of_the_mean_size": 6.1, "mean_absolute_difference_in_changes_between_members_as_percent_of_their_mean_size": 30.0}}}]}